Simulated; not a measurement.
{"title": "Ordered monolayers of R–SiMe₂(NMe₂) (R = undec-10-enyl) on 4H-SiC(0001), with one OH on each top Si atom", "method": "Plane-wave PAW DFT in VASP 6.6.1, at 0 K with no vibrations. rev-vdW-DF2 relaxed the structures, and r²SCAN+rVV10, optB88-vdW and BEEF-vdW are single points on those. The three vdW-DFs use VASP's recommended PAW datasets at 500 eV, and r²SCAN+rVV10 harder ones at 600 eV. The single points have real-space projectors, a dipole correction and on a metal a finer mesh of k-points than the relaxations. Smearing is Gaussian, of 0.15 eV on a metal and otherwise 0.03, and energies are extrapolated to none. At each density, rigid molecules with extended chains were packed from random starts, the learned potential PET-MAD-S with D3 relaxed and varied the best of those, and DFT relaxed the lowest few. The free molecule is the lowest of up to four conformers, with its chain extended.", "known_errors": "This kind of calculation missed our marks against measured monolayers, each of which was compared at its measured density, or else at the one with the lowest energy per molecule. For 33 layers the change of work function was off by 0.5 to 0.6 eV (69 to 87%, by the functional), mostly too negative, which is about as poor as guessing one value. Only 8 of those were measured from a clean face, and there rev-vdW-DF2 was off by 0.4 eV (56%). The tilts of 22 were off by 23° (109%), mostly too large. The thicknesses of 13 were off by 18%, and the densities of 18 by 19%, both mostly too small. The energies are unchecked. A second, harder search of 55 random layers found a packing over 0.1 eV lower for 3 of them, by up to 0.3 eV (16%). It moved their changes of work function, which depend strongly on the packing, by about 0.14 eV (12%) on average, and by up to 1.6 eV. Finer k-points moved 16 layers' energies by at most 0.02 eV (0.3% on average). The layer is a perfect crystal with at most three molecules in its cell, on a flat face. So small a cell can space the heads unevenly, which overstates a layer's crowding. A real layer has disordered chains, domains and pinholes, and may rebuild the face, as thiolates do on Cu, Ag and Au by binding adatoms. The search started from the stated form of the head, with acidic protons free to move, so another form may be lower. No barrier to forming the layer, or to its falling apart, was calculated. The energies leave out the entropy that a gas loses on binding, and any solvent, so they don't by themselves say which density forms. ", "face": {"name": "4H-SiC(0001), with one OH on each top Si atom", "made": "The slab was cut from the bulk crystal, with 4 bilayers and an H-capped back. The lowest bilayer and its H are held. The best arrangements from annealing with the learned potential PET-MAD-S were at most 0.01 eV lower in DFT. It keeps the lattice constants of r²SCAN+rVV10, and was relaxed again in each layer's own cell.", "reference": "In some cells the clean face takes another form, which in rev-vdW-DF2 lowers its energy by 0.17 eV per nm², and changes its work function by +0.25 eV. The energies and changes of work function all count from that form, whose gain per area and vacuum level are from runs in one such cell.", "caveat": "The full, ordered layer is an idealised ending. It ends on a hexagonally stacked bilayer, which is one of this polytype's two sorts of terrace."}, "molecule": {"formula": "C₁₅H₃₃NSi", "smiles": "CN(C)[Si](C)(C)CCCCCCCCCC=C", "R": "undec-10-enyl"}, "equation": "O–H* + R–SiMe₂(NMe₂) → O–SiMe₂R* + HNMe₂", "notation": "* marks what is on the face, and a negative energy is downhill from the clean face and the gas. A tilt is from the face's normal, and the thickness runs from the clean face's highest atom to each molecule's highest, both other than H, and is averaged over the cell's molecules. The change of work function is that of the vacuum level over the face, against that under the slab. It leaves out band bending.", "layers": [{"molecules_per_nm²": 3.05, "area_per_molecule_Å²": 32.8, "molecules_in_the_cell": 1, "k_points": "3×3", "energy_of_the_equation_per_molecule_eV": {"rev-vdW-DF2": -0.85, "r²SCAN+rVV10": -0.91, "optB88-vdW": -1.34, "BEEF-vdW": -0.5}, "energy_per_area_in_rev-vdW-DF2_eV_per_nm²": -2.6, "change_of_work_function_eV": {"rev-vdW-DF2": 0.0, "r²SCAN+rVV10": 0.04, "optB88-vdW": 0.01, "BEEF-vdW": 0.02}, "tilt_of_each_tail_degrees": [51], "thickness_Å": 10.4, "gauche_bonds_within_the_cell's_tails": 1, "each_molecule's_bonds_to_the_face_Å": ["Si–O 1.69"], "packings_relaxed_with_the_potential": 80, "DFT's_other_packings_above_it_eV_per_molecule": [0.02, 0.06]}, {"molecules_per_nm²": 2.44, "area_per_molecule_Å²": 40.9, "molecules_in_the_cell": 1, "k_points": "2×3", "energy_of_the_equation_per_molecule_eV": {"rev-vdW-DF2": -0.71, "r²SCAN+rVV10": -0.8, "optB88-vdW": -1.19, "BEEF-vdW": -0.38}, "energy_per_area_in_rev-vdW-DF2_eV_per_nm²": -1.7, "change_of_work_function_eV": {"rev-vdW-DF2": -0.26, "r²SCAN+rVV10": -0.24, "optB88-vdW": -0.26, "BEEF-vdW": -0.25}, "tilt_of_each_tail_degrees": [62], "thickness_Å": 8.7, "gauche_bonds_within_the_cell's_tails": 0, "each_molecule's_bonds_to_the_face_Å": ["Si–O 1.68"], "packings_relaxed_with_the_potential": 80, "DFT's_other_packings_above_it_eV_per_molecule": [0.0, 0.05]}, {"molecules_per_nm²": 2.04, "area_per_molecule_Å²": 49.1, "molecules_in_the_cell": 1, "k_points": "2×3", "energy_of_the_equation_per_molecule_eV": {"rev-vdW-DF2": -0.88, "r²SCAN+rVV10": -0.96, "optB88-vdW": -1.36, "BEEF-vdW": -0.64}, "energy_per_area_in_rev-vdW-DF2_eV_per_nm²": -1.8, "change_of_work_function_eV": {"rev-vdW-DF2": -0.31, "r²SCAN+rVV10": -0.28, "optB88-vdW": -0.3, "BEEF-vdW": -0.29}, "tilt_of_each_tail_degrees": [66], "thickness_Å": 8.0, "gauche_bonds_within_the_cell's_tails": 0, "each_molecule's_bonds_to_the_face_Å": ["Si–O 1.68"], "packings_relaxed_with_the_potential": 80, "DFT's_other_packings_above_it_eV_per_molecule": [0.03, 0.2]}], "between_the_densities": {"molecules_per_nm²_with_the_lowest_energy_per_molecule": {"rev-vdW-DF2": 2.04, "r²SCAN+rVV10": 2.04, "optB88-vdW": 2.04, "BEEF-vdW": 2.04}, "one_density_is_within_0.05_eV_of_the_lowest_in_every_method": true, "energy_of_each_added_molecule_eV": {"from 2.04 to 2.44 per nm²": {"rev-vdW-DF2": 0.2, "r²SCAN+rVV10": 0.0, "optB88-vdW": -0.3, "BEEF-vdW": 1.0}, "from 2.44 to 3.05 per nm²": {"rev-vdW-DF2": -1.4, "r²SCAN+rVV10": -1.4, "optB88-vdW": -2.0, "BEEF-vdW": -1.0}}, "note": "An added molecule's energy is a small difference between two layers, which magnifies their errors several times."}, "structure_of_one_layer": {"molecules_per_nm²": 3.05, "cell_Å": [[-5.326, 3.075, 0.0], [0.0, -6.15, 0.0], [0.0, 0.0, 48.0]], "atoms_Å": ["C -2.66 1.54 2.10 held", "H -2.66 1.54 1.00 held", "Si -1.78 -3.08 2.73 held", "C -1.77 -3.08 4.62", "Si -2.66 1.54 5.26", "C -2.66 1.54 7.15", "Si -0.89 -4.61 7.80", "C -0.88 -4.60 9.71", "Si -2.66 -4.63 10.29", "O -2.64 -4.66 11.96", "H -3.46 1.06 12.30", "C 0.00 -0.00 2.10 held", "H 0.00 0.00 1.00 held", "Si -4.44 -1.54 2.73 held", "C -4.44 -1.54 4.62", "Si -0.00 0.00 5.26", "C -5.33 3.08 7.14", "Si -3.56 -3.08 7.79", "C -3.57 -3.09 9.69", "Si -5.33 -3.06 10.38", "O -5.30 -3.05 12.04", "C -2.66 -1.54 2.10 held", "H -2.66 -1.54 1.00 held", "Si -1.78 0.00 2.73 held", "C -1.78 -0.00 4.62", "Si -2.66 -1.54 5.26", "C -2.66 -1.54 7.15", "Si -0.89 -1.52 7.78", "C -0.88 -1.51 9.68", "Si -2.65 -1.57 10.27", "O -2.54 -1.71 11.94", "H -3.11 -2.43 12.29", "C 0.00 -3.08 2.10 held", "H 0.00 -3.07 1.00 held", "Si -4.44 1.54 2.73 held", "C -4.44 1.54 4.63", "Si -0.00 -3.07 5.26", "C -5.33 0.00 7.16", "Si -3.55 -0.01 7.78", "C -3.54 -0.02 9.68", "Si -5.31 0.02 10.27", "O -5.19 0.17 11.92", "H -0.70 -2.56 12.31", "Si -0.12 0.11 13.71", "C 1.33 -0.78 14.51", "C -0.04 1.85 14.36", "C -1.63 -0.70 14.52", "C -1.79 -0.22 15.98", "C -2.38 -1.26 16.94", "C -1.32 -2.26 17.41", "C -1.81 -3.29 18.43", "C -0.68 -4.19 18.93", "C -1.12 -5.21 19.99", "C 0.02 -6.09 20.48", "C -0.37 -6.99 21.66", "C 0.79 -7.76 22.21", "C 0.84 -9.08 22.37", "H 2.32 -0.34 14.28", "H 1.19 -0.69 15.61", "H 1.37 -1.85 14.29", "H -0.96 2.41 14.13", "H 0.81 2.39 13.95", "H 0.07 1.80 15.45", "H -2.54 -0.50 13.95", "H -1.48 -1.79 14.50", "H -0.82 0.10 16.41", "H -2.42 0.69 15.98", "H -3.21 -1.80 16.46", "H -2.81 -0.75 17.82", "H -0.88 -2.78 16.54", "H -0.48 -1.69 17.86", "H -2.61 -3.91 17.98", "H -2.27 -2.77 19.29", "H -0.23 -4.73 18.07", "H 0.13 -3.56 19.36", "H -1.57 -4.67 20.84", "H -1.93 -5.84 19.58", "H 0.41 -6.71 19.65", "H 0.87 -5.44 20.79", "H -0.80 -6.35 22.46", "H -1.17 -7.69 21.35", "H 1.67 -7.15 22.50", "H 1.72 -9.58 22.78", "H -0.01 -9.71 22.10"]}, "run_times": ["rev-vdW-DF2 relaxation of a molecule in VASP, with the learned potential PET-MAD-S choosing the steps, 4 runs (50 atoms): 530 to 853 s each on 32 vCPUs (AMD EPYC, Intel Xeon).", "single points of a molecule in VASP, in rev-vdW-DF2, optB88-vdW, BEEF-vdW (50 atoms): 596 s on 32 vCPUs (AMD EPYC).", "single points of a molecule in VASP, in r²SCAN+rVV10 (50 atoms): 603 s on 32 vCPUs (AMD EPYC).", "rev-vdW-DF2 relaxation of a molecule in VASP, with the learned potential PET-MAD-S choosing the steps (10 atoms): 458 s on 8 vCPUs (AMD EPYC).", "single points of a molecule in VASP, in rev-vdW-DF2, optB88-vdW, BEEF-vdW (10 atoms): 708 s on 8 vCPUs (AMD EPYC).", "single points of a molecule in VASP, in r²SCAN+rVV10 (10 atoms): 599 s on 8 vCPUs (AMD EPYC).", "search over packings with the learned potential PET-MAD-S and D3, 3 runs (84 to 106 atoms): 400 to 650 s each on 16 vCPUs (Intel Xeon).", "rev-vdW-DF2 relaxation in VASP, with the learned potential PET-MAD-S choosing the steps, 14 runs (55 to 106 atoms): 254 to 494 s each on 32 vCPUs (AMD EPYC, Intel Xeon).", "rev-vdW-DF2 relaxation in VASP, with the learned potential PET-MAD-S choosing the steps, 2 runs (44 atoms): 324 to 563 s each on 16 vCPUs (AMD EPYC).", "single points in VASP, in rev-vdW-DF2, optB88-vdW, BEEF-vdW, 5 runs (55 to 106 atoms): 317 to 409 s each on 32 vCPUs (AMD EPYC, Intel Xeon).", "single points in VASP, in r²SCAN+rVV10, 6 runs (44 to 106 atoms): 300 to 938 s each on 32 vCPUs (AMD EPYC, Intel Xeon).", "single points in VASP, in rev-vdW-DF2, with spin, 3 runs (84 to 106 atoms): 239 to 372 s each on 32 vCPUs (AMD EPYC, Intel Xeon).", "single points in VASP, in rev-vdW-DF2, optB88-vdW, BEEF-vdW (44 atoms): 368 s on 16 vCPUs (Intel Xeon)."]}